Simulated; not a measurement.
{"material": "R3m GeTe(11-20) on P6₃/mmc SrIn₂P₂(0001)", "family": "junctions of semiconductors and insulators", "design": {"substrate": "SrIn2P2", "film": "GeTe", "fit": 1}, "method": "One abrupt interface between two stoichiometric slabs in vacuum, at 0 K, with the film strained to the substrate. Indices are on the axes of each space group's standard setting. Each crystal was relaxed beforehand in r²SCAN+rVV10 in VASP. The learned potential PET-MAD ranked its faces and endings, and with D3 chose the arrangement, and but for magnetic metals and some other magnets set the film's thinning and inner displacements and each slab's far face, which DFT holds as they are. r²SCAN+rVV10 in our DFT code (PAW, 480 eV, dipole correction) relaxed up to 6 Å on each side of the interface, and the same atoms of each slab alone, for up to three pairs of endings. The values are those of the pair with the highest work of separation less the cost of its two cuts, which is the potential's less what the bare slabs gain in DFT. Band edges are those of the unstrained bulk crystals in HSE06, plus any spin–orbit shift, lined up by the atoms' potentials in each slab's middle, and followed to the interface along any field there. The spin–orbit shifts of GeTe are HSE06's own, on that build. They're how far the whole zone's edges move, against the mean potential, when the coupling is turned on. The spin–orbit shifts of SrIn₂P₂ are from r²SCAN in VASP. For SrIn₂P₂, VASP's first run ended with a residual of over 0.02 in its density, so the shifts are a second's, which left the kinetic energy's density unmixed. A bare slab's levels follow its field only until a band edge reaches the Fermi level, but the dipole follows it all the way, as the joined cell's levels do.", "check_against_measurements": {"summary": "The valence offsets were compared with published measurements on 103 pairs, whatever face was measured, and the conduction offsets on 40, many of them derived from measured gaps. They were 0.91 and 0.93 eV off (root mean square). Half of the valence offsets were within 0.38 eV, but 19 missed by over 1 eV, and the worst by 3.9 eV. Sorted afterwards, those with a face that is said to be made neutral by a partly filled plane, or with a warning of a field, did no better than predicting no change, and those with a gap of over 6 eV were about 1.2 eV off. The work and the dipole are unchecked. About a fifth of the library was added after this comparison: most of its magnets, ordered alloys and semimetals, every crystal of over 24 atoms, and those with Pr, Nd or a noble gas.", "properties": {"valence offset": {"bar": "missed, with a mean error in a change of 0.92 eV, against a bar of 0.35 and 1.76 for predicting no change", "least_change_taken_as_resolved": "0.95 eV"}, "conduction offset": {"bar": "missed, with a mean error in a change of 0.70 eV, against a bar of 0.35 and 1.42 for predicting no change", "least_change_taken_as_resolved": "0.95 eV"}}}, "known_limit": "Our DFT code often warns that a k-mesh, which is shifted off Γ, lacks the crystal's symmetry. For 107 bulk crystals with that warning, the HSE06 gaps were within 0.1 eV of VASP's. Its effect on the slabs is untested.", "warnings": ["Nothing tests how far the two crystals would react in time, or whether this interface could be grown. Other faces, endings or oxygen contents can give very different values."], "caution": "Some of these results are doubtful; see the notes after them.", "substrate": {"formula": "SrIn2P2", "space_group": "P6_3/mmc", "lattice_lengths_A": [4.108, 4.108, 17.88], "face": "(0001)", "cells_in_the_ending": 1, "outer_planes_before_relaxing": "In, P at 1.1 Å", "on_the_relaxed_bare_face": "each element's outermost atom lies at a depth of 0.0 Å for In, 1.6 Å for P and 3.7 Å for Sr", "hse06_gap_eV": 1.0, "r2scan_rvv10_gap_without_spin_orbit_coupling_eV": 0.78, "spin_orbit_coupling_included": true, "bare_ionisation_energy_eV": 4.66, "bare_electron_affinity_eV": 3.65}, "film": {"formula": "GeTe", "space_group": "R3m", "lattice_lengths_A": [4.177, 4.177, 10.751], "face": "(11-20)", "cells_in_the_ending": 1, "outer_planes_before_relaxing": "GeTe, GeTe at 2.1 Å", "on_the_relaxed_bare_face": "each element's outermost atom lies at a depth of 0.0 Å for Ge and 0.2 Å for Te", "note": "The lattice lengths are the unstrained crystal's, and the bare levels the strained film's.", "hse06_gap_eV": 0.6, "r2scan_rvv10_gap_without_spin_orbit_coupling_eV": 0.55, "spin_orbit_coupling_included": true, "bare_ionisation_energy_eV": 4.55, "bare_electron_affinity_eV": 3.95}, "fit": "4 cells of GeTe(11-20) on 7 of SrIn₂P₂(0001), with [1-100] along [1-100], in 102.3 Å² and 193 atoms; the film is strained by +3.6% and −4.8% in the plane and −0.7% along its normal", "values": {"valence_offset_eV": 0.12, "conduction_offset_eV": -0.28, "work_of_separation_J_per_m2": 1.24, "shortest_distance_across_A": 2.68, "interface_dipole_eV": 0.09, "alignment": "between types I and II, as the two valence edges are nearly level"}, "standard_errors": {}, "definitions": {"valence_offset_eV": "The film's valence edge less the substrate's.", "conduction_offset_eV": "The film's conduction edge less the substrate's.", "work_of_separation_J_per_m2": "The energy to part the interface into two relaxed slabs, with the film still strained.", "shortest_distance_across_A": "The shortest distance between an atom of the substrate and one of the film.", "interface_dipole_eV": "How far joining raises the film's levels against the substrate's, from where a common vacuum level puts them."}, "search": ["the learned potential PET-MAD, with D3's dispersion, relaxed 32 placings, and has a work of separation of 1.17 J/m² for this one", "SrIn₂P₂ ends, before relaxing and in one cell of its face, in In, P at 1.1 Å", "GeTe ends, before relaxing and in one cell of its face, in GeTe, GeTe at 2.1 Å"], "other_endings": [], "bonding": "shortest distance across 2.68 Å (Ge–In, the film's atom first); contacts within 1.17 times their covalent radii and 0.7 Å of both atoms' shortest: Ge–In 4.9 per nm² at 2.68–2.79 Å, Te–In 3.9 per nm² at 2.83–3.27 Å", "structure": {"cell_A": [[0.0, 7.115, 0.0], [-14.377, -3.557, 0.0], [0.0, 0.0, 60.48]], "symbols": "In P Sr P In In P Sr P In In P Sr P In In P Sr P In In P Sr P In In P Sr P In In P Sr P In In P Sr P In In P Sr P In In P Sr P In In P Sr P In In P Sr P In In P Sr P In In P Sr P In In P Sr P In In P Sr P In In P Sr P In In P Sr P In In P Sr P In In P Sr P In In P Sr P In Ge Te Ge Te Ge Te Ge Te Ge Te Ge Te Ge Te Ge Te Ge Te Ge Te Ge Te Ge Te Ge Te Ge Te Ge Te Ge Te Ge Te Ge Te Ge Te Ge Te Ge Te Ge Te Ge Te Ge Te Ge Te Ge Te Ge Te Ge Te Ge Te Ge Te Ge Te Ge Te Ge Te Ge Te Ge Te Ge Te Ge Te Ge Te Ge Te Ge Te Ge Te Ge Te Ge Te Ge Te", "substrate_atoms": 105, "positions_from_the_learned_potential_A": [[-10.27, 1.19, 6.58], [-12.32, 2.37, 7.79], [-12.32, 0.0, 9.72], [-10.27, 1.19, 11.7], [-12.32, 2.37, 12.84], [-12.32, 2.37, 15.62], [-10.27, 1.19, 16.75], [-12.32, -0.0, 18.7], [-12.32, 2.37, 20.64], [-10.27, 1.19, 21.78], [-10.27, 1.19, 24.56], [-12.32, 2.37, 25.69], [-12.32, 0.01, 27.6], [-10.25, 1.16, 29.61], [-12.31, 2.43, 30.48], [-6.16, 1.19, 6.58], [-8.22, 2.37, 7.79], [-8.21, 0.0, 9.72], [-6.16, 1.19, 11.7], [-8.22, 2.37, 12.84], [-8.22, 2.37, 15.62], [-6.16, 1.19, 16.75], [-8.22, 0.0, 18.7], [-8.22, 2.37, 20.64], [-6.16, 1.19, 21.78], [-6.16, 1.19, 24.56], [-8.22, 2.37, 25.69], [-8.22, -0.02, 27.67], [-6.21, 1.15, 29.65], [-8.2, 2.41, 30.96], [-8.22, 4.74, 6.58], [-10.27, -1.18, 7.79], [-10.27, 3.56, 9.72], [-8.22, 4.74, 11.7], [-10.27, -1.19, 12.84], [-10.27, -1.19, 15.62], [-8.22, 4.74, 16.75], [-10.27, 3.56, 18.7], [-10.27, -1.19, 20.64], [-8.22, 4.74, 21.78], [-8.22, 4.74, 24.56], [-10.27, -1.19, 25.69], [-10.23, 3.55, 27.64], [-8.2, 4.72, 29.66], [-10.28, -1.2, 30.77], [-2.05, 1.19, 6.58], [-4.11, 2.37, 7.79], [-4.11, 0.0, 9.72], [-2.05, 1.19, 11.7], [-4.11, 2.37, 12.84], [-4.11, 2.37, 15.62], [-2.05, 1.19, 16.75], [-4.11, 0.0, 18.7], [-4.11, 2.37, 20.64], [-2.05, 1.19, 21.78], [-2.05, 1.19, 24.56], [-4.11, 2.37, 25.69], [-4.12, 0.01, 27.65], [-2.01, 1.27, 29.62], [-4.13, 2.38, 30.62], [-4.11, 4.74, 6.58], [-6.16, -1.18, 7.79], [-6.16, 3.56, 9.72], [-4.11, 4.74, 11.7], [-6.16, -1.19, 12.84], [-6.16, -1.19, 15.62], [-4.11, 4.74, 16.75], [-6.16, 3.56, 18.7], [-6.16, -1.19, 20.64], [-4.11, 4.74, 21.78], [-4.11, 4.74, 24.56], [-6.16, -1.19, 25.69], [-6.18, 3.55, 27.67], [-4.04, 4.76, 29.58], [-6.06, -1.22, 30.88], [-12.32, -2.37, 6.58], [-14.38, -1.18, 7.79], [-14.38, -3.56, 9.72], [-12.32, -2.37, 11.7], [0.0, 2.37, 12.84], [0.0, 2.37, 15.62], [-12.32, -2.37, 16.75], [0.0, 0.0, 18.7], [0.0, 2.37, 20.64], [-12.32, -2.37, 21.78], [-12.32, -2.37, 24.56], [0.0, 2.37, 25.69], [-0.02, 0.01, 27.59], [-12.35, -2.35, 29.41], [-14.37, -1.13, 30.81], [-0.0, 4.74, 6.58], [-2.05, 5.93, 7.79], [-2.05, 3.56, 9.72], [0.0, 4.74, 11.7], [-2.05, 5.93, 12.84], [-2.05, 5.93, 15.62], [0.0, 4.74, 16.75], [-2.05, 3.56, 18.7], [-2.05, 5.93, 20.64], [0.0, 4.74, 21.78], [0.0, 4.74, 24.56], [-2.05, 5.93, 25.69], [-2.03, 3.58, 27.61], [-0.02, 4.77, 29.63], [-2.04, 6.03, 30.77], [-10.19, 0.96, 53.44], [-12.16, 3.3, 53.9], [-13.74, 2.02, 52.03], [-12.15, -0.29, 51.7], [-10.01, 1.1, 49.56], [-12.15, 3.24, 49.72], [-13.55, 2.08, 47.64], [-12.09, -0.27, 47.64], [-9.96, 1.19, 45.56], [-12.09, 3.29, 45.56], [-13.55, 2.08, 43.49], [-12.09, -0.27, 43.49], [-9.96, 1.19, 41.42], [-12.09, 3.29, 41.42], [-13.55, 2.08, 39.34], [-12.09, -0.27, 39.34], [-9.99, 1.25, 37.26], [-12.15, 3.21, 37.24], [-13.89, 1.82, 35.18], [-12.06, -0.3, 35.16], [-9.64, 1.49, 33.13], [-12.13, 3.17, 33.21], [-6.59, 3.63, 53.44], [-8.56, -1.15, 53.9], [-10.14, -2.43, 52.03], [-8.55, 2.38, 51.7], [-6.41, 3.77, 49.56], [-8.55, -1.2, 49.72], [-9.96, -2.37, 47.64], [-8.5, 2.4, 47.64], [-6.36, 3.86, 45.56], [-8.5, -1.16, 45.56], [-9.96, -2.37, 43.49], [-8.5, 2.4, 43.49], [-6.36, 3.86, 41.42], [-8.5, -1.16, 41.42], [-9.96, -2.37, 39.34], [-8.5, 2.4, 39.34], [-6.36, 3.86, 37.29], [-8.43, -1.11, 37.34], [-9.95, -2.31, 35.38], [-8.4, 2.47, 35.31], [-6.42, 4.23, 33.06], [-8.47, -1.07, 33.42], [-3.0, 6.3, 53.44], [-4.97, 1.52, 53.9], [-6.55, 0.24, 52.03], [-4.96, 5.05, 51.7], [-2.82, -0.68, 49.56], [-4.96, 1.46, 49.72], [-6.36, 0.3, 47.64], [-4.9, 5.07, 47.64], [-2.77, -0.59, 45.56], [-4.9, 1.51, 45.56], [-6.36, 0.3, 43.49], [-4.9, 5.07, 43.49], [-2.77, -0.59, 41.42], [-4.9, 1.51, 41.42], [-6.36, 0.3, 39.34], [-4.9, 5.07, 39.34], [-2.76, -0.6, 37.27], [-4.89, 1.5, 37.34], [-6.46, 0.31, 35.21], [-4.89, 5.06, 35.21], [-2.83, 6.27, 33.34], [-4.71, 1.57, 33.28], [-13.78, -1.7, 53.44], [-1.38, 4.19, 53.9], [-2.96, 2.91, 52.03], [-1.37, 0.6, 51.7], [-13.6, -1.57, 49.56], [-1.37, 4.13, 49.72], [-2.77, 2.97, 47.64], [-1.31, 0.62, 47.64], [-13.55, -1.48, 45.56], [-1.31, 4.18, 45.56], [-2.77, 2.97, 43.49], [-1.31, 0.62, 43.49], [-13.55, -1.48, 41.42], [-1.31, 4.18, 41.42], [-2.77, 2.97, 39.34], [-1.31, 0.62, 39.34], [-13.55, -1.51, 37.22], [-1.26, 4.17, 37.33], [-2.96, 2.82, 35.19], [-1.31, 0.54, 35.17], [-12.35, -1.34, 32.59], [-1.33, 3.92, 33.34]], "relaxed_positions_A": [[-10.27, 1.19, 6.58], [-12.32, 2.37, 7.79], [-12.32, 0.0, 9.72], [-10.27, 1.19, 11.7], [-12.32, 2.37, 12.84], [-12.32, 2.37, 15.62], [-10.27, 1.19, 16.75], [-12.32, 0.0, 18.7], [-12.32, 2.37, 20.64], [-10.27, 1.19, 21.78], [-10.27, 1.19, 24.56], [-12.32, 2.37, 25.69], [-12.32, 0.01, 27.6], [-10.27, 1.16, 29.61], [-12.32, 2.42, 30.5], [-6.16, 1.19, 6.58], [-8.22, 2.37, 7.79], [-8.21, 0.0, 9.72], [-6.16, 1.19, 11.7], [-8.22, 2.37, 12.84], [-8.22, 2.37, 15.62], [-6.16, 1.19, 16.75], [-8.22, 0.0, 18.7], [-8.22, 2.37, 20.64], [-6.16, 1.19, 21.78], [-6.16, 1.19, 24.56], [-8.22, 2.37, 25.69], [-8.22, -0.02, 27.67], [-6.21, 1.13, 29.66], [-8.2, 2.39, 30.94], [-8.22, 4.74, 6.58], [-10.27, -1.18, 7.79], [-10.27, 3.56, 9.72], [-8.22, 4.74, 11.7], [-10.27, -1.19, 12.84], [-10.27, -1.19, 15.62], [-8.22, 4.74, 16.75], [-10.27, 3.56, 18.7], [-10.27, -1.19, 20.64], [-8.22, 4.74, 21.78], [-8.22, 4.74, 24.56], [-10.27, -1.19, 25.69], [-10.23, 3.54, 27.64], [-8.22, 4.71, 29.67], [-10.3, -1.2, 30.74], [-2.05, 1.19, 6.58], [-4.11, 2.37, 7.79], [-4.11, 0.0, 9.72], [-2.05, 1.19, 11.7], [-4.11, 2.37, 12.84], [-4.11, 2.37, 15.62], [-2.05, 1.19, 16.75], [-4.11, 0.0, 18.7], [-4.11, 2.37, 20.64], [-2.05, 1.19, 21.78], [-2.05, 1.19, 24.56], [-4.11, 2.37, 25.69], [-4.12, -0.0, 27.66], [-2.01, 1.28, 29.59], [-4.13, 2.37, 30.58], [-4.11, 4.74, 6.58], [-6.16, -1.18, 7.79], [-6.16, 3.56, 9.72], [-4.11, 4.74, 11.7], [-6.16, -1.19, 12.84], [-6.16, -1.19, 15.62], [-4.11, 4.74, 16.75], [-6.16, 3.56, 18.7], [-6.16, -1.19, 20.64], [-4.11, 4.74, 21.78], [-4.11, 4.74, 24.56], [-6.16, -1.19, 25.69], [-6.18, 3.55, 27.68], [-4.04, 4.74, 29.58], [-6.07, -1.26, 30.91], [-12.32, -2.37, 6.58], [-14.38, -1.18, 7.79], [-14.38, -3.56, 9.72], [-12.32, -2.37, 11.7], [0.0, 2.37, 12.84], [0.0, 2.37, 15.62], [-12.32, -2.37, 16.75], [0.0, 0.0, 18.7], [0.0, 2.37, 20.64], [-12.32, -2.37, 21.78], [-12.32, -2.37, 24.56], [0.0, 2.37, 25.69], [-0.02, 0.01, 27.59], [-12.34, -2.35, 29.42], [-14.37, -1.11, 30.77], [-0.0, 4.74, 6.58], [-2.05, 5.93, 7.79], [-2.05, 3.56, 9.72], [0.0, 4.74, 11.7], [-2.05, 5.93, 12.84], [-2.05, 5.93, 15.62], [0.0, 4.74, 16.75], [-2.05, 3.56, 18.7], [-2.05, 5.93, 20.64], [0.0, 4.74, 21.78], [0.0, 4.74, 24.56], [-2.05, 5.93, 25.69], [-2.03, 3.59, 27.59], [-0.01, 4.78, 29.6], [-2.01, 6.06, 30.77], [-10.17, 0.96, 53.44], [-12.15, 3.29, 53.9], [-13.73, 2.01, 52.03], [-12.14, -0.3, 51.7], [-9.99, 1.09, 49.56], [-12.14, 3.23, 49.72], [-13.54, 2.07, 47.64], [-12.08, -0.28, 47.64], [-9.94, 1.18, 45.57], [-12.08, 3.28, 45.57], [-13.54, 2.07, 43.49], [-12.08, -0.28, 43.49], [-9.94, 1.18, 41.42], [-12.08, 3.28, 41.42], [-13.54, 2.07, 39.35], [-12.08, -0.28, 39.35], [-9.93, 1.28, 37.25], [-12.16, 3.19, 37.23], [-13.91, 1.8, 35.15], [-12.1, -0.34, 35.14], [-9.62, 1.47, 33.13], [-12.16, 3.19, 33.22], [-6.58, 3.62, 53.44], [-8.55, -1.15, 53.9], [-10.13, -2.44, 52.03], [-8.54, 2.37, 51.7], [-6.4, 3.76, 49.56], [-8.54, -1.21, 49.72], [-9.94, -2.38, 47.64], [-8.49, 2.39, 47.64], [-6.35, 3.85, 45.57], [-8.49, -1.17, 45.57], [-9.94, -2.38, 43.49], [-8.49, 2.39, 43.49], [-6.35, 3.85, 41.42], [-8.49, -1.17, 41.42], [-9.94, -2.38, 39.35], [-8.49, 2.39, 39.35], [-6.35, 3.87, 37.3], [-8.43, -1.12, 37.35], [-9.95, -2.29, 35.35], [-8.36, 2.52, 35.27], [-6.39, 4.18, 33.11], [-8.48, -1.07, 33.38], [-2.99, 6.29, 53.44], [-4.96, 1.52, 53.9], [-6.54, 0.23, 52.03], [-4.95, 5.04, 51.7], [-2.81, -0.68, 49.56], [-4.95, 1.46, 49.72], [-6.35, 0.29, 47.64], [-4.89, 5.06, 47.64], [-2.76, -0.6, 45.57], [-4.89, 1.5, 45.57], [-6.35, 0.29, 43.49], [-4.89, 5.06, 43.49], [-2.76, -0.6, 41.42], [-4.89, 1.5, 41.42], [-6.35, 0.29, 39.35], [-4.89, 5.06, 39.35], [-2.74, -0.6, 37.26], [-4.9, 1.48, 37.34], [-6.42, 0.31, 35.22], [-4.89, 5.07, 35.26], [-2.84, 6.26, 33.31], [-4.7, 1.62, 33.28], [-13.77, -1.71, 53.44], [-1.36, 4.18, 53.9], [-2.94, 2.9, 52.03], [-1.35, 0.59, 51.7], [-13.59, -1.57, 49.56], [-1.35, 4.12, 49.72], [-2.76, 2.96, 47.64], [-1.3, 0.61, 47.64], [-13.54, -1.49, 45.57], [-1.3, 4.17, 45.57], [-2.76, 2.96, 43.49], [-1.3, 0.61, 43.49], [-13.54, -1.49, 41.42], [-1.3, 4.17, 41.42], [-2.76, 2.96, 39.35], [-1.3, 0.61, 39.35], [-13.58, -1.54, 37.24], [-1.26, 4.17, 37.35], [-2.95, 2.8, 35.2], [-1.3, 0.54, 35.19], [-12.37, -1.33, 32.58], [-1.37, 3.92, 33.34]], "largest_force_eV_per_A": 0.053}, "notes_on_the_results": {"warnings": ["Alone, the slab of SrIn₂P₂ has states deep in its gap, as a face that isn't fully reconstructed does. Its bare levels, the dipole and the work may therefore be far from a real surface's, and so may the line-up where the crystals hardly bond.", "Alone, the slab of GeTe has states deep in its gap, as a face that isn't fully reconstructed does. Its bare levels, the dipole and the work may therefore be far from a real surface's, and so may the line-up where the crystals hardly bond.", "The joined cell has next to no gap in r²SCAN, so the offsets depend on how the states there are filled.", "The joined cell has rearranged, moving an atom of Ge in GeTe by 1.3 Å, and another search could end elsewhere.", "Alone, the slab of GeTe has rearranged, moving an atom of Ge by 1.4 Å, much as in the joined cell. Its bare levels are that slab's, and the work is measured against it.", "The comparison with measurements had no search of the whole zone, and took every spin–orbit shift from r²SCAN, so it doesn't test how the edges of GeTe are found here."]}, "run_times": ["structure search with the learned potential PET-MAD and D3 (193 atoms): 233 s on 16 vCPUs (Intel Xeon).", "r²SCAN+rVV10 potentials and edges of a bulk crystal in our DFT code, 2 runs (2 to 10 atoms): 7 to 11 s each on 16 vCPUs (AMD EPYC, Intel Xeon).", "HSE06 band edges of a bulk crystal in our DFT code, 2 runs (2 to 10 atoms): 7 to 11 s each on 16 vCPUs (AMD EPYC).", "r²SCAN+rVV10 relaxation of a slab in our DFT code, 3 runs (88 to 193 atoms): 128 to 783 s each on 16 vCPUs (AMD EPYC).", "r²SCAN+rVV10 single point of a slab in our DFT code (193 atoms): 693 s on 60 vCPUs (Intel Xeon).", "r²SCAN+rVV10 single point of a slab in our DFT code, 2 runs (88 to 105 atoms): 100 to 172 s each on 16 vCPUs (AMD EPYC).", "HSE06 band edges of SrIn₂P₂, at listed points and over the zone, in our DFT code (10 atoms): 15 s on 16 vCPUs (AMD EPYC).", "HSE06 band edges of GeTe, at listed points and over the zone, in our DFT code (2 atoms): 11 s on 16 vCPUs (AMD EPYC).", "HSE06 band edges of GeTe over the zone, without and with spin–orbit coupling, each started from r²SCAN, in our DFT code (2 atoms): 110 s on 16 vCPUs (Intel Xeon)."]}